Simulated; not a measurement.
{"series": "Wet etching of Si(OH)F₂–OSiH₃ by HF₂⁻", "what_changes": "the number of explicit waters", "about": "These values are gathered from the members' own records, and the series may have further members that aren't given here. A pair of members is compared in the methods that have both. The methods disagree on it if two put it in opposite orders, each by more than any stated margin, and it's otherwise too close to tell if one is within that margin. Signs are counted likewise. A percentage is null where the mean size is within the margin. Agreement between methods doesn't show that they're right.", "quantities": [{"quantity": "the free-energy barrier at 25 °C, in kJ/mol, as the largest rise from the separate reactants, their complex or an intermediate", "methods_and_checks": ["Each cluster is a free molecule, whose name gives the bond that breaks after a dash, or as atoms 1 and 2 of its SMILES, and one step's rate isn't a film's etch rate. The functionals' values are def2-TZVPD single points by PySCF 2.15.1, in SMD water unless another continuum is named, on B3LYP-D4's structures, which a learned potential proposed, and with B3LYP-D4's vibrations. Any CCSD(T) is Psi4 1.11's DLPNO, with MP2's correction to the basis limit and ωB97M-V's solvation. The separate reactants are the cluster alone, and the etchant with its waters, each at 1 mol/L but for water, which is pure. Every method's barrier is along the path whose top is the lowest found by ωB97M-V, though it may start from a minimum beside that path, and every method's highest free energy is on that same path, which needn't be the lowest by the other methods. These calculations missed their check against measurements. ωB97M-V's barriers are 13 kJ/mol (17%) off on average for molecules in water, and order 49 of 53 clearly different pairs rightly, but its differences are about as far off as the measured ones are large. Against films' etch rates it's 27 kJ/mol (30%) off for Si, Ge and their compounds, and 44 (54%) too low for metals' oxides. It orders only 24 of 35 clear pairs of films rightly, and wrongly makes nitride faster than silica in dilute HF, and Ge slower than Si in H₂O₂.", {"for": ["no further water molecules", "1 further water molecule"], "about": "The continuum alone hydrates a small ion too weakly, so with few waters the separate reactants lie too high, by tens of kJ/mol where there are none, and the levels above them are too low. The barrier can still be much higher, with so little water to carry a proton or hydrate the group that leaves."}], "members": [{"member": "no further water molecules", "note": "Associative.", "ωB97M-V": 47.0, "PBE0-D3(BJ)": 44.7, "r²SCAN-D4": 40.5, "LC-ωPBE-D3(BJ)": 48.9, "CCSD(T)": 49.8, "ωB97M-V in C-PCM": 47.5}, {"member": "1 further water molecule", "note": "Associative.", "ωB97M-V": 39.8, "PBE0-D3(BJ)": 38.1, "r²SCAN-D4": 34.8, "LC-ωPBE-D3(BJ)": 41.8, "CCSD(T)": 41.6, "ωB97M-V in C-PCM": 43.9}, {"member": "2 further water molecules", "note": "Associative.", "ωB97M-V": 39.4, "PBE0-D3(BJ)": 45.8, "r²SCAN-D4": 28.5, "LC-ωPBE-D3(BJ)": 46.2, "CCSD(T)": 51.8, "ωB97M-V in C-PCM": 43.9}, {"member": "3 further water molecules", "note": "Associative.", "ωB97M-V": 35.7, "PBE0-D3(BJ)": 42.7, "r²SCAN-D4": 29.3, "LC-ωPBE-D3(BJ)": 45.8, "CCSD(T)": 49.4, "ωB97M-V in C-PCM": 34.3}, {"member": "4 further water molecules", "note": "Associative.", "ωB97M-V": 33.4, "PBE0-D3(BJ)": 35.9, "r²SCAN-D4": 32.9, "LC-ωPBE-D3(BJ)": 39.3, "ωB97M-V in C-PCM": 34.7}, {"member": "6 further water molecules", "note": "Associative.", "ωB97M-V": 29.2, "PBE0-D3(BJ)": 37.0, "r²SCAN-D4": 24.5, "LC-ωPBE-D3(BJ)": 33.4, "ωB97M-V in C-PCM": 35.5}], "agreement": {"margin": 4.0, "all methods": {"on_each_member's_sign": {"agree": 6, "disagree": 0}, "on_each_pair's_order": {"agree": 2, "disagree": 3, "too_close_to_tell": 10}}, "PBE0-D3(BJ) against ωB97M-V": {"on_each_member's_sign": {"agree": 6, "disagree": 0}, "on_each_pair's_order": {"agree": 6, "disagree": 1, "too_close_to_tell": 8}, "mean_difference": 3.28, "mean_absolute_difference_as_percent_of_the_mean_size": 12.3, "mean_absolute_difference_in_changes_between_members_as_percent_of_their_mean_size": 71.9}, "r²SCAN-D4 against ωB97M-V": {"on_each_member's_sign": {"agree": 6, "disagree": 0}, "on_each_pair's_order": {"agree": 9, "disagree": 1, "too_close_to_tell": 5}, "mean_difference": -5.67, "mean_absolute_difference_as_percent_of_the_mean_size": 15.1, "mean_absolute_difference_in_changes_between_members_as_percent_of_their_mean_size": 52.5}, "LC-ωPBE-D3(BJ) against ωB97M-V": {"on_each_member's_sign": {"agree": 6, "disagree": 0}, "on_each_pair's_order": {"agree": 8, "disagree": 0, "too_close_to_tell": 7}, "mean_difference": 5.15, "mean_absolute_difference_as_percent_of_the_mean_size": 13.8, "mean_absolute_difference_in_changes_between_members_as_percent_of_their_mean_size": 51.0}, "ωB97M-V in C-PCM against ωB97M-V": {"on_each_member's_sign": {"agree": 6, "disagree": 0}, "on_each_pair's_order": {"agree": 8, "disagree": 0, "too_close_to_tell": 7}, "mean_difference": 2.55, "mean_absolute_difference_as_percent_of_the_mean_size": 8.1, "mean_absolute_difference_in_changes_between_members_as_percent_of_their_mean_size": 47.6}, "CCSD(T) against ωB97M-V": {"on_each_member's_sign": {"agree": 4, "disagree": 0}, "on_each_pair's_order": {"agree": 1, "disagree": 1, "too_close_to_tell": 4}, "mean_difference": 7.67, "mean_absolute_difference_as_percent_of_the_mean_size": 19.0, "mean_absolute_difference_in_changes_between_members_as_percent_of_their_mean_size": 132.1}}}, {"quantity": "the path's highest free energy above the separate reactants at 25 °C, in kJ/mol", "methods_and_checks": ["Each cluster is a free molecule, whose name gives the bond that breaks after a dash, or as atoms 1 and 2 of its SMILES, and one step's rate isn't a film's etch rate. The functionals' values are def2-TZVPD single points by PySCF 2.15.1, in SMD water unless another continuum is named, on B3LYP-D4's structures, which a learned potential proposed, and with B3LYP-D4's vibrations. Any CCSD(T) is Psi4 1.11's DLPNO, with MP2's correction to the basis limit and ωB97M-V's solvation. The separate reactants are the cluster alone, and the etchant with its waters, each at 1 mol/L but for water, which is pure. Every method's barrier is along the path whose top is the lowest found by ωB97M-V, though it may start from a minimum beside that path, and every method's highest free energy is on that same path, which needn't be the lowest by the other methods. These calculations missed their check against measurements. ωB97M-V's barriers are 13 kJ/mol (17%) off on average for molecules in water, and order 49 of 53 clearly different pairs rightly, but its differences are about as far off as the measured ones are large. Against films' etch rates it's 27 kJ/mol (30%) off for Si, Ge and their compounds, and 44 (54%) too low for metals' oxides. It orders only 24 of 35 clear pairs of films rightly, and wrongly makes nitride faster than silica in dilute HF, and Ge slower than Si in H₂O₂.", {"for": ["no further water molecules", "1 further water molecule"], "about": "The continuum alone hydrates a small ion too weakly, so with few waters the separate reactants lie too high, by tens of kJ/mol where there are none, and the levels above them are too low. The barrier can still be much higher, with so little water to carry a proton or hydrate the group that leaves."}], "members": [{"member": "no further water molecules", "ωB97M-V": 22.9, "PBE0-D3(BJ)": 27.9, "r²SCAN-D4": 15.3, "LC-ωPBE-D3(BJ)": 33.6, "CCSD(T)": 25.0, "ωB97M-V in C-PCM": 24.4}, {"member": "1 further water molecule", "ωB97M-V": 29.4, "PBE0-D3(BJ)": 34.7, "r²SCAN-D4": 23.1, "LC-ωPBE-D3(BJ)": 38.8, "CCSD(T)": 32.4, "ωB97M-V in C-PCM": 32.6}, {"member": "2 further water molecules", "ωB97M-V": 36.4, "PBE0-D3(BJ)": 45.8, "r²SCAN-D4": 26.5, "LC-ωPBE-D3(BJ)": 46.2, "CCSD(T)": 51.8, "ωB97M-V in C-PCM": 39.6}, {"member": "3 further water molecules", "ωB97M-V": 35.7, "PBE0-D3(BJ)": 42.7, "r²SCAN-D4": 23.9, "LC-ωPBE-D3(BJ)": 45.8, "CCSD(T)": 49.4, "ωB97M-V in C-PCM": 34.0}, {"member": "4 further water molecules", "ωB97M-V": 33.4, "PBE0-D3(BJ)": 35.9, "r²SCAN-D4": 19.5, "LC-ωPBE-D3(BJ)": 39.3, "ωB97M-V in C-PCM": 34.7}, {"member": "6 further water molecules", "ωB97M-V": 29.2, "PBE0-D3(BJ)": 37.0, "r²SCAN-D4": 24.4, "LC-ωPBE-D3(BJ)": 33.4, "ωB97M-V in C-PCM": 35.0}], "agreement": {"margin": 4.0, "all methods": {"on_each_member's_sign": {"agree": 6, "disagree": 0}, "on_each_pair's_order": {"agree": 4, "disagree": 1, "too_close_to_tell": 10}}, "PBE0-D3(BJ) against ωB97M-V": {"on_each_member's_sign": {"agree": 6, "disagree": 0}, "on_each_pair's_order": {"agree": 9, "disagree": 0, "too_close_to_tell": 6}, "mean_difference": 6.17, "mean_absolute_difference_as_percent_of_the_mean_size": 19.8, "mean_absolute_difference_in_changes_between_members_as_percent_of_their_mean_size": 49.0}, "r²SCAN-D4 against ωB97M-V": {"on_each_member's_sign": {"agree": 6, "disagree": 0}, "on_each_pair's_order": {"agree": 5, "disagree": 1, "too_close_to_tell": 9}, "mean_difference": -9.05, "mean_absolute_difference_as_percent_of_the_mean_size": 29.0, "mean_absolute_difference_in_changes_between_members_as_percent_of_their_mean_size": 70.7}, "LC-ωPBE-D3(BJ) against ωB97M-V": {"on_each_member's_sign": {"agree": 6, "disagree": 0}, "on_each_pair's_order": {"agree": 9, "disagree": 0, "too_close_to_tell": 6}, "mean_difference": 8.35, "mean_absolute_difference_as_percent_of_the_mean_size": 26.8, "mean_absolute_difference_in_changes_between_members_as_percent_of_their_mean_size": 50.0}, "ωB97M-V in C-PCM against ωB97M-V": {"on_each_member's_sign": {"agree": 6, "disagree": 0}, "on_each_pair's_order": {"agree": 7, "disagree": 0, "too_close_to_tell": 8}, "mean_difference": 2.22, "mean_absolute_difference_as_percent_of_the_mean_size": 8.9, "mean_absolute_difference_in_changes_between_members_as_percent_of_their_mean_size": 49.3}, "CCSD(T) against ωB97M-V": {"on_each_member's_sign": {"agree": 4, "disagree": 0}, "on_each_pair's_order": {"agree": 5, "disagree": 0, "too_close_to_tell": 1}, "mean_difference": 8.55, "mean_absolute_difference_as_percent_of_the_mean_size": 27.5, "mean_absolute_difference_in_changes_between_members_as_percent_of_their_mean_size": 108.1}}}]}